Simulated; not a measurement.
{"subject": "Diffusion of Ir's own atoms along the coherent interface of Ir(111) with Ru(0001)", "series": ["Solutes and the host's own atoms diffusing along the coherent interface of Ir(111) with Ru(0001), in which the moving element changes", "Diffusion of the host's own atoms along interfaces of Ir (fcc), in which the liner or cap changes"], "method": "Plane-wave PAW r²SCAN, at a cutoff of 570 eV, with no spin–orbit coupling, zero-point energy, tunnelling or entropy. The periodic cell has 120 sites and one defect, 9.4 Å from its images. Its size is fixed, as are the atoms at its second interface, 13.3 Å away through the Ir and 8.5 Å on the other side. The perfect crystal's cell has 108 sites, and meshes that are about as dense. A learned potential proposed the defect's forms and the hops between them, some of several atoms at once, from 4.5 Å into the Ir, where heights are negative, to 1.0 Å beyond the interface. An optimiser of ours then relaxed on r²SCAN's forces the forms that might be lowest, and the forms and saddles of the lowest routes, aiming at 0.03 eV/Å, on 6 k-points and with a Gaussian smearing of 0.25 eV. Those runs had no spin. Each relaxed hop was traced from end to end, in steps that move no atom by more than about 1 Å, so a short one may have no points but its ends and its top. No frequencies were calculated. Each energy is a single point on 36 k-points, with a search for lower electronic states, extrapolated from a smearing of 0.15 eV. There the program solves a few k-points and interpolates to the rest, and the search's trials take a coarser mesh. The other methods are such single points on r²SCAN's deciding structures, on 36 k-points, scaled to their own volume of Ir: PBEsol (360 eV, lengths × 0.9959) and RPBE (360 eV, lengths × 1.011). Lengths, charges and moments are r²SCAN's. A route is a chain of hops that carries the defect on without end, at least partly along the named direction, and its migration barrier is its highest point over that defect's lowest form. An activation energy adds the cost of forming that defect, with the host's atoms taken from or given to the perfect crystal.", "known_errors": "In random cases without a gap, a second search, twice as hard and on another potential, changed the easiest direction's value by 0.03 eV on average (2% of the mean value), and by over 0.1 eV in 4 of 32, and the other direction's by 0.02 eV on average (1% of the mean value), and by over 0.1 eV in 3 of 32. In tests, mostly of metals' grain boundaries, a new search in a cell of about twice the area changed the easiest direction's value by 0.15 eV on average (8% of the mean value), and by over 0.1 eV in 7 of 12, and the other direction's by 0.13 eV on average (6% of the mean value), and by over 0.1 eV in 3 of 11. One ordered boundary or interface at 0 K isn't a real one, which is more disordered and has many routes.", "lab_check": "This sort missed its lab check, of activation energies along wires' interfaces. Differences between liners or caps were off by 0.39 eV, or 128% of their measured size. Real liners and caps are often amorphous, and ours are crystals.", "clean_interface": {"method": "r²SCAN", "surface_cells_of_wire_and_partner": [1, 1], "angle_between_their_shortest_lattice_vectors_deg": 0.0, "wire_strain_percent": 0, "partner_principal_strains_percent": [0.5, 0.5], "wire_thickness_A": 13.3, "partner_thickness_A": 8.5, "wire_atoms_in_a_full_layer": 12, "wire_atoms_added_at_the_interface": 0, "wires_outer_layers": [{"atoms": 12, "spacing_from_the_partners_first_layer_A": 2.17}], "pairs_across_the_interface": {"Ir-Ru": {"shortest_A": 2.68, "within_3.44_A": {"pairs_per_nm2": 46.9, "mean_A": 2.68}}}, "work_of_separation_J_m2": 5.48, "work_of_parting_one_layer_within_the_wire_J_m2": 4.76, "found_by": "learned potentials' searches over translations and the number of the wire's atoms, with the lowest forms relaxed in r²SCAN. The orientation and termination were chosen, and the interface was kept sharp."}, "doubts": ["Some of these results are doubtful; see the notes after them."], "in_the_perfect_crystal": [{"defect": "the Ir vacancy", "searched": {"PET-MAD": {"starts": 5, "forms": 1, "paths": 1}, "r²SCAN": {"forms": 1, "paths": 1}}, "forms": [{"form": "A", "emptiest_Ir_site_before_it_was_emptied": {"neighbours_A": {"Ir": [2.72, 2.72, 2.72, 2.72, 2.72, 2.72, 2.72, 2.72, 2.72, 2.72, 2.72, 2.72]}, "next_atom_beyond_those_A": 3.84, "Voronoi_volume_A3": 14.2}, "nearest_atom_to_that_site_now_A": 2.68, "over_the_lowest_form_eV": {"r²SCAN": 0.0}}], "formation_energy_eV": {"r²SCAN": 1.67, "PBEsol": 1.91, "RPBE": 1.58}, "main_hops": [{"hop": 1, "between_forms": ["A", "A"], "atoms_that_move_A": [["Ir", 2.64]], "Ir_at_the_top": {"neighbours_A": {"Ir": [2.49, 2.49, 2.49, 2.49, 2.9, 2.9, 2.9, 2.91]}, "next_atom_beyond_those_A": 3.6, "Voronoi_volume_A3": 17.7, "Bader_charge_e": 0.09}, "top_over_its_two_ends_eV": {"r²SCAN": [2.66, 2.66]}, "top_over_the_lowest_form_eV": {"r²SCAN": 2.66}}], "lowest_route_in_any_direction": {"hops_in_a_repeat": 1, "repeat_A": 2.72, "highest_hop": 1, "migration_barrier_eV": {"r²SCAN": 2.66, "PBEsol": 2.8, "RPBE": 2.49}}}, {"defect": "the Ir interstitial", "searched": {"PET-MAD": {"starts": 36, "forms": 2, "paths": 62}, "r²SCAN": {"forms": 2, "paths": 1}}, "forms": [{"form": "A", "Ir_atom_farthest_off_a_site": {"neighbours_A": {"Ir": [2.2, 2.39, 2.39, 2.4, 2.4, 2.76, 2.89, 2.91, 2.91, 2.93]}, "next_atom_beyond_those_A": 3.8, "Voronoi_volume_A3": 12.7, "from_the_nearest_Ir_site_A": 1.1, "Bader_charge_e": -0.03}, "host_atoms_well_off_their_sites": 2, "over_the_lowest_form_eV": {"r²SCAN": 0.0}}, {"form": "B", "Ir_atom_farthest_off_a_site": {"neighbours_A": {"Ir": [2.22, 2.22, 2.22, 2.22]}, "next_atom_beyond_those_A": 3.19, "Voronoi_volume_A3": 13.6, "from_the_nearest_Ir_site_A": 1.66, "Bader_charge_e": 0.2}, "host_atoms_well_off_their_sites": 1, "over_the_lowest_form_eV": {"r²SCAN": 1.78}}], "formation_energy_eV": {"r²SCAN": 9.38, "PBEsol": 9.79, "RPBE": 8.62}, "main_hops": [{"hop": 1, "between_forms": ["A", "A"], "atoms_that_move_A": [["Ir", 1.17], ["Ir", 0.82], ["Ir", 0.81]], "Ir_at_the_top": {"neighbours_A": {"Ir": [2.23, 2.32, 2.36, 2.36, 2.41, 2.56]}, "next_atom_beyond_those_A": 2.98, "Voronoi_volume_A3": 12.6, "Bader_charge_e": 0.02}, "top_over_its_two_ends_eV": {"r²SCAN": [0.09, 0.09]}, "top_over_the_lowest_form_eV": {"r²SCAN": 0.09}}], "lowest_route_in_any_direction": {"hops_in_a_repeat": 2, "repeat_A": 3.84, "highest_hop": 1, "migration_barrier_eV": {"r²SCAN": 0.09, "PBEsol": 0.12, "RPBE": 0.1}}}], "at_the_interface": [{"defect": "the Ir vacancy", "searched": {"PET-MAD": {"starts": 10, "forms": 2, "paths": 3}, "r²SCAN": {"forms": 2, "paths": 1}}, "forms": [{"form": "A", "emptiest_Ir_site_before_it_was_emptied": {"height_A": -3.34, "neighbours_A": {"Ir": [2.71, 2.71, 2.71, 2.72, 2.72, 2.72, 2.72, 2.72, 2.72, 2.74, 2.74, 2.74]}, "next_atom_beyond_those_A": 3.84, "Voronoi_volume_A3": 14.3}, "nearest_atom_to_that_site_now_A": 2.67, "over_the_lowest_form_eV": {"r²SCAN": 0.0}}, {"form": "B", "emptiest_Ir_site_before_it_was_emptied": {"height_A": -1.09, "neighbours_A": {"Ru": [2.68, 2.68, 2.68], "Ir": [2.72, 2.72, 2.72, 2.72, 2.72, 2.72, 2.74, 2.74, 2.74]}, "next_atom_beyond_those_A": 3.82, "Voronoi_volume_A3": 14.1}, "nearest_atom_to_that_site_now_A": 2.64, "over_the_lowest_form_eV": {"r²SCAN": 0.51}}], "formation_energy_eV": {"r²SCAN": 1.68, "PBEsol": 1.93, "RPBE": 1.59}, "main_hops": [{"hop": 1, "between_forms": ["A", "A"], "atoms_that_move_A": [["Ir", 2.63]], "Ir_at_the_top": {"height_A": -3.31, "neighbours_A": {"Ir": [2.47, 2.47, 2.5, 2.5, 2.92, 2.92, 2.92, 2.92]}, "next_atom_beyond_those_A": 3.58, "Voronoi_volume_A3": 17.8, "Bader_charge_e": 0.08}, "top_over_its_two_ends_eV": {"r²SCAN": [2.6, 2.6]}, "top_over_the_lowest_form_eV": {"r²SCAN": 2.6}}], "lowest_route_along_[-101]": {"hops_in_a_repeat": 1, "repeat_A": {"[-101]": 2.72, "[1-21]": 0.0}, "highest_hop": 1, "migration_barrier_eV": {"r²SCAN": 2.6, "PBEsol": 2.73, "RPBE": 2.43}}, "lowest_route_along_[1-21]": {"hops_in_a_repeat": 1, "repeat_A": {"[-101]": 1.36, "[1-21]": 2.36}, "highest_hop": 1, "migration_barrier_eV": {"r²SCAN": 2.6, "PBEsol": 2.73, "RPBE": 2.43}}}, {"defect": "the Ir interstitial", "searched": {"PET-MAD": {"starts": 45, "forms": 4, "paths": 530}, "r²SCAN": {"forms": 3, "paths": 2, "further_tops_looked_at": 7}}, "forms": [{"form": "A", "Ir_atom_farthest_off_a_site": {"height_A": -1.82, "neighbours_A": {"Ir": [2.22, 2.38, 2.38, 2.43, 2.43]}, "next_atom_beyond_those_A": 2.79, "Voronoi_volume_A3": 12.9, "from_the_nearest_Ir_site_A": 1.12, "Bader_charge_e": -0.06}, "host_atoms_well_off_their_sites": 2, "over_the_lowest_form_eV": {"r²SCAN": 0.0}}, {"form": "B", "Ir_atom_farthest_off_a_site": {"height_A": -2.48, "neighbours_A": {"Ir": [2.21, 2.36, 2.36, 2.41, 2.42]}, "next_atom_beyond_those_A": 2.68, "Voronoi_volume_A3": 12.8, "from_the_nearest_Ir_site_A": 1.28, "Bader_charge_e": -0.04}, "host_atoms_well_off_their_sites": 2, "over_the_lowest_form_eV": {"r²SCAN": 0.22}}, {"form": "C", "Ir_atom_farthest_off_a_site": {"height_A": -4.75, "neighbours_A": {"Ir": [2.21, 2.36, 2.36, 2.42, 2.42]}, "next_atom_beyond_those_A": 2.72, "Voronoi_volume_A3": 12.7, "from_the_nearest_Ir_site_A": 1.18, "Bader_charge_e": -0.02}, "host_atoms_well_off_their_sites": 2, "over_the_lowest_form_eV": {"r²SCAN": 0.63}}], "formation_energy_eV": {"r²SCAN": 8.67, "PBEsol": 9.09, "RPBE": 8.03}, "main_hops": [{"hop": 1, "between_forms": ["A", "B"], "atoms_that_move_A": [["Ir", 0.96]], "Ir_at_the_top": {"height_A": -2.48, "neighbours_A": {"Ir": [2.21, 2.36, 2.36, 2.41, 2.42]}, "next_atom_beyond_those_A": 2.68, "Voronoi_volume_A3": 12.8, "Bader_charge_e": -0.04}, "top": "Its higher end, as no barrier was found between the two.", "top_over_its_two_ends_eV": {"r²SCAN": [0.22, 0.0]}, "top_over_the_lowest_form_eV": {"r²SCAN": 0.22}}, {"hop": 2, "between_forms": ["B", "B"], "atoms_that_move_A": [["Ir", 1.44], ["Ir", 1.06], ["Ir", 1.06]], "Ir_at_the_top": {"height_A": -3.99, "neighbours_A": {"Ir": [2.25, 2.26, 2.36, 2.38, 2.55, 2.55]}, "next_atom_beyond_those_A": 2.82, "Voronoi_volume_A3": 12.7, "Bader_charge_e": 0.01}, "top_over_its_two_ends_eV": {"r²SCAN": [0.29, 0.29]}, "top_over_the_lowest_form_eV": {"r²SCAN": 0.5}}], "lowest_route_along_[-101]": {"hops_in_a_repeat": 3, "repeat_A": {"[-101]": 2.72, "[1-21]": 4.71}, "highest_hop": 2, "migration_barrier_eV": {"r²SCAN": 0.5, "PBEsol": 0.53, "RPBE": 0.45}}, "lowest_route_along_[1-21]": {"hops_in_a_repeat": 3, "repeat_A": {"[-101]": 2.72, "[1-21]": 4.71}, "highest_hop": 2, "migration_barrier_eV": {"r²SCAN": 0.5, "PBEsol": 0.53, "RPBE": 0.45}}}], "result": {"in the perfect crystal": {"carried_in_r²SCAN_by": "the Ir vacancy", "activation_energy_eV": {"r²SCAN": 4.33, "PBEsol": 4.7, "RPBE": 4.07}}, "along [-101]": {"carried_in_r²SCAN_by": "the Ir vacancy", "activation_energy_eV": {"r²SCAN": 4.28, "PBEsol": 4.66, "RPBE": 4.02}}, "along [1-21]": {"carried_in_r²SCAN_by": "the Ir vacancy", "activation_energy_eV": {"r²SCAN": 4.28, "PBEsol": 4.66, "RPBE": 4.02}}, "easiest_direction_less_the_perfect_crystal_eV": {"r²SCAN": -0.04, "PBEsol": -0.04, "RPBE": -0.05}, "agreement": "In r²SCAN, PBEsol and RPBE the difference is within 0.05 eV of zero.", "log10_rates": {"about": "The common logarithm of (kT/h) exp(−E/kT), per second, with that activation energy as E. The prefactor is assumed, and entropies and correlation are left out, so it may be off by a few powers of ten.", "at_100_C": {"easiest direction": {"r²SCAN": -44.9, "PBEsol": -50.0, "RPBE": -41.4, "spread": 8.6}, "perfect crystal": {"r²SCAN": -45.6, "PBEsol": -50.6, "RPBE": -42.1, "spread": 8.5}}, "at_400_C": {"easiest direction": {"r²SCAN": -18.9, "PBEsol": -21.7, "RPBE": -17.0, "spread": 4.7}, "perfect crystal": {"r²SCAN": -19.3, "PBEsol": -22.0, "RPBE": -17.3, "spread": 4.7}}}}, "structures": {"of": "the Ir vacancy, at the interface, relaxed in r²SCAN", "cell_A": [[8.1561, 4.7089, 0.0], [-8.1561, 4.7089, 0.0], [0.0, 0.0, 21.8295]], "interface_at_z_A": 10.91, "symbols": "Ru Ru Ru Ru Ru Ru Ru Ru Ru Ru Ru Ru Ir Ir Ir Ir Ir Ir Ir Ir Ir Ir Ir Ir Ru Ru Ru Ru Ru Ru Ru Ru Ru Ru Ru Ru Ru Ru Ru Ru Ru Ru Ru Ru Ru Ru Ru Ru Ru Ru Ru Ru Ru Ru Ru Ru Ru Ru Ru Ru Ir Ir Ir Ir Ir Ir Ir Ir Ir Ir Ir Ir Ir Ir Ir Ir Ir Ir Ir Ir Ir Ir Ir Ir Ir Ir Ir Ir Ir Ir Ir Ir Ir Ir Ir Ir Ir Ir Ir Ir Ir Ir Ir Ir Ir Ir Ir Ir Ir Ir Ir Ir Ir Ir Ir Ir Ir Ir Ir", "lowest_form_A": [[-1.36, 2.36, 18.34], [-2.72, 4.71, 18.34], [2.71, 0.0, 18.34], [1.35, 2.36, 18.34], [-0.01, 4.71, 18.34], [4.07, 2.36, 18.34], [2.71, 4.71, 18.34], [1.35, 7.06, 18.34], [6.79, 2.36, 18.34], [5.43, 4.71, 18.34], [4.07, 7.06, 18.34], [8.15, 4.71, 18.34], [-4.08, 3.92, 20.51], [-5.44, 6.28, 20.51], [-0.01, 1.57, 20.51], [-1.36, 3.92, 20.51], [-2.72, 6.28, 20.51], [1.35, 3.92, 20.51], [-0.01, 6.28, 20.51], [-1.36, 8.63, 20.51], [4.07, 3.92, 20.51], [2.71, 6.28, 20.51], [1.35, 8.63, 20.51], [5.43, 6.28, 20.51], [-4.08, 3.92, 12.0], [-1.37, 2.36, 14.1], [-4.09, 3.92, 16.23], [-5.45, 6.27, 11.99], [-2.73, 4.71, 14.1], [-5.45, 6.28, 16.23], [-0.02, 1.58, 11.98], [2.71, -0.0, 14.1], [-0.01, 1.57, 16.23], [-1.37, 3.92, 12.0], [1.35, 2.35, 14.1], [-1.36, 3.92, 16.23], [-2.73, 6.26, 11.98], [-0.01, 4.71, 14.1], [-2.73, 6.28, 16.23], [1.35, 3.92, 11.99], [4.07, 2.35, 14.1], [1.35, 3.92, 16.23], [-0.01, 6.28, 11.99], [2.71, 4.71, 14.1], [-0.01, 6.28, 16.23], [-1.37, 8.63, 11.99], [1.35, 7.06, 14.1], [-1.37, 8.63, 16.23], [4.07, 3.92, 11.99], [6.79, 2.35, 14.1], [4.07, 3.92, 16.23], [2.72, 6.28, 11.98], [5.43, 4.71, 14.1], [2.71, 6.28, 16.23], [1.35, 8.63, 11.99], [4.07, 7.06, 14.1], [1.35, 8.63, 16.23], [5.43, 6.28, 12.0], [8.15, 4.71, 14.1], [5.43, 6.28, 16.23], [-2.72, 3.14, 0.94], [-1.37, 2.36, 3.15], [-4.06, 3.91, 5.39], [-1.38, 2.36, 9.8], [-4.08, 5.5, 0.93], [-2.72, 4.71, 3.15], [-5.45, 6.28, 5.37], [-4.06, 5.45, 7.58], [-2.72, 4.7, 9.8], [1.36, 0.78, 0.95], [2.72, -0.0, 3.16], [-0.02, 1.58, 5.38], [1.35, 0.79, 7.58], [2.73, -0.01, 9.81], [-0.0, 3.14, 0.93], [1.35, 2.36, 3.15], [-1.38, 3.91, 5.39], [-0.05, 3.14, 7.58], [1.35, 2.35, 9.82], [-1.36, 5.5, 0.93], [-0.01, 4.71, 3.16], [-2.73, 6.26, 5.38], [-1.39, 5.46, 7.58], [-0.02, 4.7, 9.81], [2.71, 3.14, 0.94], [4.07, 2.35, 3.15], [1.35, 3.93, 5.37], [2.71, 3.14, 7.58], [4.08, 2.36, 9.82], [1.35, 5.49, 0.95], [2.72, 4.71, 3.16], [-0.0, 6.27, 5.37], [1.35, 5.49, 7.58], [2.71, 4.71, 9.82], [-0.0, 7.85, 0.94], [1.36, 7.07, 3.16], [-1.37, 8.63, 5.37], [-0.01, 7.85, 7.58], [1.36, 7.06, 9.82], [5.43, 3.15, 0.95], [6.79, 2.35, 3.15], [4.08, 3.92, 5.37], [5.43, 3.14, 7.58], [6.79, 2.36, 9.82], [4.07, 5.49, 0.93], [5.43, 4.72, 3.16], [2.73, 6.29, 5.38], [4.09, 5.53, 7.58], [5.43, 4.73, 9.81], [2.71, 7.85, 0.93], [4.08, 7.07, 3.15], [1.36, 8.64, 5.37], [2.76, 7.85, 7.58], [4.08, 7.07, 9.8], [6.79, 5.5, 0.93], [8.15, 4.71, 3.15], [5.43, 6.3, 5.39], [6.77, 5.53, 7.58], [8.15, 4.71, 9.82]], "top_of_the_easiest_route_A": [[-1.36, 2.36, 18.34], [-2.72, 4.71, 18.34], [2.71, 0.0, 18.34], [1.35, 2.36, 18.34], [-0.01, 4.71, 18.34], [4.07, 2.36, 18.34], [2.71, 4.71, 18.34], [1.35, 7.06, 18.34], [6.79, 2.36, 18.34], [5.43, 4.71, 18.34], [4.07, 7.06, 18.34], [8.15, 4.71, 18.34], [-4.08, 3.92, 20.51], [-5.44, 6.28, 20.51], [-0.01, 1.57, 20.51], [-1.36, 3.92, 20.51], [-2.72, 6.28, 20.51], [1.35, 3.92, 20.51], [-0.01, 6.28, 20.51], [-1.36, 8.63, 20.51], [4.07, 3.92, 20.51], [2.71, 6.28, 20.51], [1.35, 8.63, 20.51], [5.43, 6.28, 20.51], [-4.08, 3.9, 11.99], [-1.37, 2.33, 14.12], [-4.09, 3.92, 16.23], [-5.45, 6.25, 11.98], [-2.72, 4.69, 14.1], [-5.44, 6.27, 16.23], [0.01, 1.52, 12.03], [2.72, -0.02, 14.1], [-0.01, 1.56, 16.23], [-1.37, 3.89, 12.01], [1.36, 2.34, 14.11], [-1.37, 3.91, 16.23], [-2.72, 6.22, 11.97], [-0.01, 4.69, 14.1], [-2.73, 6.27, 16.23], [1.34, 3.9, 11.99], [4.08, 2.33, 14.09], [1.35, 3.92, 16.23], [-0.02, 6.22, 11.97], [2.71, 4.69, 14.1], [-0.01, 6.27, 16.22], [-1.37, 8.6, 12.0], [1.35, 7.03, 14.09], [-1.37, 8.62, 16.23], [4.06, 3.89, 12.0], [6.79, 2.33, 14.1], [4.07, 3.91, 16.23], [2.72, 6.25, 11.98], [5.43, 4.68, 14.11], [2.71, 6.27, 16.22], [1.36, 8.6, 12.0], [4.07, 7.05, 14.11], [1.35, 8.62, 16.23], [5.41, 6.23, 12.02], [8.15, 4.68, 14.11], [5.43, 6.26, 16.23], [-2.72, 3.15, 0.93], [-1.36, 2.38, 3.15], [-4.09, 3.96, 5.37], [-1.36, 2.26, 9.95], [-4.09, 5.51, 0.93], [-2.74, 4.74, 3.12], [-5.46, 6.32, 5.38], [-4.1, 5.46, 7.57], [-2.7, 4.62, 9.73], [1.36, 0.8, 0.94], [2.71, 0.02, 3.15], [-0.03, 1.66, 5.46], [1.37, 0.81, 7.59], [2.73, -0.05, 9.81], [-0.0, 3.15, 0.93], [1.35, 2.38, 3.16], [-1.36, 4.01, 5.26], [-1.36, 3.13, 7.6], [1.36, 2.31, 9.82], [-1.36, 5.51, 0.92], [0.01, 4.74, 3.12], [-2.75, 6.3, 5.36], [-1.36, 5.6, 7.53], [-0.03, 4.62, 9.73], [2.71, 3.15, 0.93], [4.07, 2.38, 3.15], [1.36, 3.96, 5.37], [2.7, 3.14, 7.58], [4.08, 2.3, 9.82], [1.36, 5.51, 0.93], [2.72, 4.73, 3.15], [0.02, 6.3, 5.36], [1.37, 5.46, 7.57], [2.7, 4.66, 9.81], [-0.0, 7.87, 0.94], [1.36, 7.09, 3.15], [-1.36, 8.65, 5.37], [0.02, 7.84, 7.58], [1.35, 7.01, 9.82], [5.43, 3.16, 0.94], [6.79, 2.38, 3.15], [4.08, 3.97, 5.37], [5.41, 3.13, 7.58], [6.79, 2.33, 9.81], [4.07, 5.5, 0.94], [5.44, 4.74, 3.16], [2.73, 6.32, 5.38], [4.06, 5.52, 7.59], [5.41, 4.68, 9.83], [2.72, 7.86, 0.93], [4.08, 7.08, 3.16], [1.35, 8.68, 5.37], [2.73, 7.85, 7.58], [4.06, 7.01, 9.82], [6.79, 5.51, 0.93], [8.14, 4.74, 3.16], [5.46, 6.37, 5.46], [6.79, 5.37, 7.62], [8.17, 4.68, 9.83]]}, "notes_on_the_results": {"doubts": ["For the Ir interstitial, at the interface: the host can rebuild around it into a structure that is 0.57 eV lower in r²SCAN, at the relaxations' settings. That was set aside, so its forms here are only metastable, and a route through rebuilt ones might have a lower top."]}, "run_times": ["search for forms and paths on the learned potential PET-MAD, 2 runs (119 to 121 atoms): 200 to 4,081 s each on 16 vCPUs (AMD EPYC).", "r²SCAN relaxations of forms, paths and saddles in the DFT code, 10 runs (119 to 121 atoms): 226 to 4,229 s each on 16 vCPUs (AMD EPYC, Intel Xeon).", "search for forms and paths on the learned potential PET-MAD, 11 runs (107 to 121 atoms): 2 to 1,062 s each on 8 vCPUs (AMD EPYC, Intel Xeon).", "r²SCAN single point, with a search for lower electronic states, in the DFT code, 14 runs (107 to 121 atoms): 40 to 66 s each on one H200.", "PBEsol stresses of the perfect crystal, for its lattice, in the DFT code (1 atoms): 5 s on 16 vCPUs (AMD EPYC).", "PBEsol single point, with a search for lower electronic states, in the DFT code, 5 runs (119 to 121 atoms): 21 to 28 s each on one H200.", "RPBE stresses of the perfect crystal, for its lattice, in the DFT code (1 atoms): 5 s on 16 vCPUs (AMD EPYC).", "RPBE single point, with a search for lower electronic states, in the DFT code, 5 runs (119 to 121 atoms): 22 to 29 s each on one H200.", "r²SCAN relaxations of forms, paths and saddles in the DFT code, 5 runs (107 to 109 atoms): 592 to 1,720 s each on 8 vCPUs (AMD EPYC).", "PBEsol single point, with a search for lower electronic states, in the DFT code, 5 runs (107 to 109 atoms): 206 to 271 s each on 8 vCPUs (AMD EPYC).", "RPBE single point, with a search for lower electronic states, in the DFT code, 5 runs (107 to 109 atoms): 226 to 368 s each on 8 vCPUs (AMD EPYC, Intel Xeon).", "r²SCAN single point, with a search for lower electronic states, in the DFT code (109 atoms): 43 s on one H100."]}